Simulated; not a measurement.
{"formula": "RuPd4", "space_group": "I4/m", "property": "magnetic ground state among collinear orders", "method": {"name": "r²SCAN", "program": "dft", "known_error": "On metals with no moment on V to Ni or in an f shell in our tests, it told rightly whether a magnet has a net moment or is an antiferromagnet in 4 of 7, gave moments to 7 of 18 that have no magnetic order, and made weak magnets' moments several times too large. Its competing phases and elements may have used any of our builds. Put on one zero, their energies agreed within 0.13 meV per atom in nine of ten, but about one magnetic run in fifty ended in another state."}, "notes": ["The moments are spins alone, and a site's is that within a sphere whose radius is about 0.4 of its atom's shortest bond.", "r²SCAN can give a metal moments that are too large, or that the real one lacks, and can choose the wrong order."], "caution": "Some of these results are doubtful; see the notes after them.", "structure": {"cell": {"a": 6.185, "c": 3.881}, "sites": [["Ru", "2a", 0, 0, 0], ["Pd", "8h", 0.2027, 0.399, 0]], "relaxed_in": "r²SCAN", "starting_structure": "a guess, made by putting other elements into a structure that a learned potential had relaxed, and scaling its cell"}, "values": {"magnetic_order": "antiferromagnetic", "kind_of_order_is_decided_in_this_method": true, "net_moment_μB_per_formula_unit": 0.0, "site_moments_μB": {"Ru": [2.05, -2.05], "Pd": [0.23, -0.23, 0.05, -0.05]}, "list_of_orders": [{"order": "the ground state's order (spins opposed in none of the Ru–Ru pairs at 3.86 Å, half at 4.80 Å and all at 6.21 Å)", "energy_meV_per_magnetic_atom": -10.7}, {"order": "parallel spins", "energy_meV_per_magnetic_atom": 0}, {"order": "spins opposed in none of the Ru–Ru pairs at 3.86 Å, all at 4.80 Å and none at 6.21 Å", "energy_meV_per_magnetic_atom": 12.8}, {"order": "spins opposed in all of the Ru–Ru pairs at 3.86 Å, half at 4.80 Å and none at 6.21 Å", "energy_meV_per_magnetic_atom": 14.3}]}, "ground_state": {"method": "r²SCAN", "program": "dft", "energy_above_hull_meV_per_atom": 114}, "notes_on_the_results": {"notes": ["By their coarse meshes of k-points, the list's energies can be several meV off.", "Spins are parallel out to 3.88 Å, and opposed in half of the Ru–Ru pairs at 4.78 Å and in all at 6.19 Å. The spins form alternating (110) layers, 4.4 Å apart.", "This is the lowest state found from eight collinear starts. The list's distances and energies, per Ru, are from rougher runs with fewer k-points, on the structure relaxed from parallel spins. With the two compared states relaxed and with the full k-points, this state lies 14.2 meV per Ru below parallel spins. The list leaves out further states, from +22 up.", "In its magnetic order, a distortion strains the crystal by up to 0.2%, which is averaged out in the structure that is given.", "The ground state leaves out spin–orbit coupling, which is strong on Ru, and can change or remove the moments, and with them the order and any gap."]}}